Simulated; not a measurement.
{"material": "P-4m2 AlInP₂(112) [zincblende (110)] on P-3m1 SrZn₂As₂(10-11)", "family": "junctions of semiconductors and insulators", "design": {"substrate": "SrZn2As2", "film": "AlInP2", "fit": 1}, "method": "One abrupt interface between two stoichiometric slabs in vacuum, at 0 K, with the film strained to the substrate. Indices are on the axes of each space group's standard setting. Each crystal was relaxed beforehand in r²SCAN+rVV10 in VASP. The learned potential PET-MAD ranked its faces and endings, and with D3 chose the arrangement, and but for magnetic metals and some other magnets set the film's thinning and inner displacements and each slab's far face, which DFT holds as they are. r²SCAN+rVV10 in our DFT code (PAW, 480 eV, dipole correction) relaxed up to 6 Å on each side of the interface, and the same atoms of each slab alone, for up to three pairs of endings. The values are those of the pair with the highest work of separation less the cost of its two cuts, which is the potential's less what the bare slabs gain in DFT. Band edges are those of the unstrained bulk crystals in HSE06, plus any spin–orbit shift from r²SCAN in VASP, lined up by the atoms' potentials in each slab's middle, and followed to the interface along any field there.", "check_against_measurements": {"summary": "The valence offsets were compared with published measurements on 103 pairs, whatever face was measured, and the conduction offsets on 40, many of them derived from measured gaps. They were 0.91 and 0.93 eV off (root mean square). Half of the valence offsets were within 0.38 eV, but 19 missed by over 1 eV, and the worst by 3.9 eV. Sorted afterwards, those with a face that is said to be made neutral by a partly filled plane, or with a warning of a field, did no better than predicting no change, and those with a gap of over 6 eV were about 1.2 eV off. The work and the dipole are unchecked. About a fifth of the library was added after this comparison: most of its magnets, ordered alloys and semimetals, every crystal of over 24 atoms, and those with Pr, Nd or a noble gas.", "properties": {"valence offset": {"bar": "missed, with a mean error in a change of 0.92 eV, against a bar of 0.35 and 1.76 for predicting no change", "least_change_taken_as_resolved": "0.95 eV"}, "conduction offset": {"bar": "missed, with a mean error in a change of 0.70 eV, against a bar of 0.35 and 1.42 for predicting no change", "least_change_taken_as_resolved": "0.95 eV"}}}, "warnings": ["AlInP₂ is a small ordered cell, which stands for a crystal whose mixed atoms are usually disordered. Its gap and band edges may differ from a random one's by a few tenths of an eV.", "Nothing tests how far the two crystals would react in time, or whether this interface could be grown. Other faces, endings or oxygen contents can give very different values."], "substrate": {"formula": "SrZn2As2", "space_group": "P-3m1", "lattice_lengths_A": [4.202, 4.202, 7.247], "face": "(10-11)", "cells_in_the_ending": 1, "outer_planes_before_relaxing": "Zn, SrAs at 0.9 Å, As at 1.2 Å, Zn at 1.9 Å", "on_the_relaxed_bare_face": "each element's outermost atom lies at a depth of 0.0 Å for Zn, 0.1 Å for As and 0.3 Å for Sr", "hse06_gap_eV": 1.09, "r2scan_rvv10_gap_without_spin_orbit_coupling_eV": 0.73, "spin_orbit_coupling_included": true, "bare_ionisation_energy_eV": 3.84, "bare_electron_affinity_eV": 2.75}, "film": {"formula": "AlInP2", "space_group": "P-4m2", "lattice_lengths_A": [4.0, 4.0, 5.688], "face": "(112)", "cells_in_the_ending": 1, "outer_planes_before_relaxing": "AlInP₂, AlInP₂ at 2.1 Å", "on_the_relaxed_bare_face": "each element's outermost atom lies at a depth of 0.0 Å for P, 0.7 Å for In and 0.7 Å for Al", "note": "The lattice lengths are the unstrained crystal's, and the bare levels the strained film's.", "hse06_gap_eV": 2.19, "r2scan_rvv10_gap_without_spin_orbit_coupling_eV": 1.84, "spin_orbit_coupling_included": true, "bare_ionisation_energy_eV": 5.85, "bare_electron_affinity_eV": 3.66}, "fit": "3 cells of AlInP₂(112) on 4 of SrZn₂As₂(10-11), with [02-1] along [01-1-1], in 136.3 Å² and 248 atoms; the film is strained by +4.6% and −4.3% in the plane and +0.4% along its normal", "values": {"valence_offset_eV": -0.9, "conduction_offset_eV": 0.2, "work_of_separation_J_per_m2": 0.67, "shortest_distance_across_A": 2.36, "interface_dipole_eV": 1.11, "alignment": "straddling (type I), with the lower conduction edge in SrZn₂As₂ and the higher valence edge in SrZn₂As₂"}, "standard_errors": {}, "definitions": {"valence_offset_eV": "The film's valence edge less the substrate's.", "conduction_offset_eV": "The film's conduction edge less the substrate's.", "work_of_separation_J_per_m2": "The energy to part the interface into two relaxed slabs, with the film still strained.", "shortest_distance_across_A": "The shortest distance between an atom of the substrate and one of the film.", "interface_dipole_eV": "How far joining raises the film's levels against the substrate's, from where a common vacuum level puts them."}, "search": ["the learned potential PET-MAD, with D3's dispersion, relaxed 32 placings, and has a work of separation of 0.69 J/m² for this one", "SrZn₂As₂ ends, before relaxing and in one cell of its face, in Zn, SrAs at 0.9 Å, As at 1.2 Å, Zn at 1.9 Å", "AlInP₂ ends, before relaxing and in one cell of its face, in AlInP₂, AlInP₂ at 2.1 Å", "AlInP₂'s indices are on its ordered cell's axes, and its (112) is the (110) face of its parent zincblende"], "other_endings": [], "bonding": "shortest distance across 2.36 Å (P–Zn, the film's atom first); contacts within 1.17 times their covalent radii and 0.7 Å of both atoms' shortest: P–Zn 2.2 per nm² at 2.36–2.45 Å, Al–As 1.5 per nm² at 2.63–2.74 Å, In–As 1.5 per nm² at 2.87–2.94 Å, P–Sr 2.2 per nm² at 2.90–3.03 Å", "structure": {"cell_A": [[-6.303, 8.109, 0.0], [-10.506, -8.109, 0.0], [0.0, 0.0, 53.76]], "symbols": "Zn As Sr As Zn Zn As Sr As Zn Zn As Sr As Zn Zn As Sr As Zn Zn As Sr As Zn Zn As Sr As Zn Zn As Sr As Zn Zn As Sr As Zn Zn As Sr As Zn Zn As Sr As Zn Zn As Sr As Zn Zn As Sr As Zn Zn As Sr As Zn Zn As Sr As Zn Zn As Sr As Zn Zn As Sr As Zn Zn As Sr As Zn Zn As Sr As Zn Zn As Sr As Zn Zn As Sr As Zn Zn As Sr As Zn Zn As Sr As Zn Zn As Sr As Zn Zn As Sr As Zn Zn As Sr As Zn Zn As Sr As Zn Zn As Sr As Zn Zn As Sr As Zn P In Al P P In Al P P In Al P P In Al P P In Al P P In Al P P In Al P P In Al P P In Al P P In Al P P In Al P P In Al P P In Al P P In Al P P In Al P P In Al P P In Al P P In Al P P In Al P P In Al P P In Al P P In Al P P In Al P P In Al P P In Al P P In Al P P In Al P", "substrate_atoms": 140, "positions_from_the_learned_potential_A": [[-12.61, 2.88, 7.32], [-10.51, 4.11, 7.47], [-6.31, -1.73, 7.66], [-12.62, 0.54, 7.86], [-10.51, 1.65, 8.78], [-10.5, 4.52, 9.99], [-6.31, -2.37, 10.73], [-4.21, -0.07, 10.96], [-10.51, 2.23, 11.2], [-6.3, -4.67, 11.91], [-6.3, -1.92, 13.24], [-4.2, -0.73, 14.0], [-10.51, 1.58, 14.2], [-6.3, -4.23, 14.4], [-4.2, -3.04, 15.17], [-4.2, -0.28, 16.5], [-10.51, 0.91, 17.26], [-12.61, 3.21, 17.46], [-4.2, -2.6, 17.66], [-6.3, -1.41, 18.42], [-10.51, 1.35, 19.75], [-12.61, 2.54, 20.51], [-10.51, 4.84, 20.71], [-6.3, -0.96, 20.91], [-12.61, 0.23, 21.67], [-12.61, 2.98, 23.0], [-10.55, 4.23, 23.7], [-6.32, -1.63, 24.02], [-12.58, 0.66, 24.11], [-10.46, 1.88, 24.71], [-10.5, 4.6, 26.21], [-6.42, -2.42, 27.47], [-12.6, 0.07, 27.22], [-10.38, 2.23, 27.1], [-12.52, 3.19, 27.84], [-8.41, 2.88, 7.32], [-6.31, 4.11, 7.47], [-8.41, 6.38, 7.66], [-8.41, 0.54, 7.86], [-6.31, 1.65, 8.78], [-6.3, 4.52, 9.99], [-8.41, 5.74, 10.73], [-6.31, 8.04, 10.96], [-6.31, 2.23, 11.2], [-8.4, 3.44, 11.91], [-8.4, 6.19, 13.24], [-6.3, 7.38, 14.0], [-6.3, 1.58, 14.2], [-8.4, 3.88, 14.4], [-6.3, 5.07, 15.17], [-6.3, 7.83, 16.5], [-6.3, 0.91, 17.26], [-8.4, 3.21, 17.46], [-6.3, 5.51, 17.66], [-2.1, -1.41, 18.42], [-6.3, 1.35, 19.75], [-8.4, 2.54, 20.51], [-6.3, 4.84, 20.71], [-2.1, -0.96, 20.91], [-8.4, 0.23, 21.67], [-8.4, 2.98, 23.0], [-6.31, 4.15, 23.75], [-8.42, 6.46, 23.97], [-8.33, 0.68, 24.19], [-6.22, 1.9, 24.9], [-6.26, 4.79, 26.2], [-8.48, 5.79, 27.04], [-8.34, 0.04, 27.41], [-5.99, 2.56, 27.53], [-8.29, 3.45, 27.63], [-4.21, 2.88, 7.32], [-12.61, -4.0, 7.47], [-14.72, -1.73, 7.66], [-4.21, 0.54, 7.86], [-2.11, 1.65, 8.78], [-12.61, -3.59, 9.99], [-14.71, -2.37, 10.73], [-12.61, -0.07, 10.96], [-2.1, 2.23, 11.2], [-4.2, 3.44, 11.91], [-14.71, -1.92, 13.24], [-12.61, -0.73, 14.0], [-2.1, 1.58, 14.2], [-4.2, 3.88, 14.4], [-12.61, -3.04, 15.17], [-12.61, -0.28, 16.5], [-2.1, 0.91, 17.26], [-4.2, 3.21, 17.46], [-12.61, -2.6, 17.66], [-14.71, -1.41, 18.42], [-2.1, 1.35, 19.75], [-4.2, 2.54, 20.51], [-12.61, -3.27, 20.71], [-14.71, -0.96, 20.91], [-4.2, 0.23, 21.67], [-4.2, 2.98, 23.0], [-12.59, -3.97, 23.79], [-14.72, -1.61, 23.87], [-4.17, 0.68, 24.2], [-2.08, 1.88, 25.02], [-12.62, -3.23, 26.17], [-14.71, -2.09, 26.82], [-4.2, -0.03, 27.27], [-2.02, 2.39, 27.64], [-3.86, 4.03, 28.22], [-10.51, -5.23, 7.32], [-8.41, -4.0, 7.47], [-10.51, -1.73, 7.66], [-10.51, -7.57, 7.86], [-8.41, -6.46, 8.78], [-8.4, -3.59, 9.99], [-10.51, -2.37, 10.73], [-8.41, -0.07, 10.96], [-8.41, -5.88, 11.2], [-10.51, -4.67, 11.91], [-10.51, -1.92, 13.24], [-8.4, -0.73, 14.0], [-14.71, 1.58, 14.2], [-10.51, -4.23, 14.4], [-8.4, -3.04, 15.17], [-8.4, -0.28, 16.5], [-14.71, 0.91, 17.26], [-10.51, -4.9, 17.46], [-8.4, -2.6, 17.66], [-10.51, -1.41, 18.42], [-14.71, 1.35, 19.75], [-10.51, -5.57, 20.51], [-8.4, -3.27, 20.71], [-10.51, -0.96, 20.91], [-10.51, -7.88, 21.67], [-10.51, -5.13, 23.0], [-8.41, -3.88, 23.78], [-10.48, -1.59, 23.98], [-10.53, -7.44, 24.14], [-8.4, -6.27, 24.78], [-8.39, -3.51, 26.31], [-10.55, -2.19, 27.12], [-0.02, -0.0, 27.2], [-8.39, -5.91, 27.19], [-10.31, -4.66, 28.05], [-4.54, 0.23, 46.44], [-9.83, 3.19, 45.8], [-6.07, 1.86, 45.72], [-8.25, 1.29, 46.3], [-7.15, -1.76, 44.24], [-4.72, -1.14, 44.28], [-8.59, 0.22, 44.21], [-10.83, -0.46, 44.05], [-8.36, 1.62, 42.26], [-7.31, -3.2, 42.13], [-9.8, 3.59, 42.12], [-4.34, 0.16, 42.1], [-9.58, 5.01, 40.23], [-8.54, 0.2, 40.15], [-4.71, -1.13, 40.13], [-6.95, -1.82, 40.06], [-4.49, 0.27, 38.22], [-9.75, 3.58, 38.14], [-7.32, -3.16, 38.12], [-8.17, 1.55, 38.04], [-7.1, -1.76, 36.21], [-4.67, -1.16, 36.13], [-8.54, 0.21, 36.11], [-10.78, -0.48, 36.03], [-8.34, 1.62, 34.22], [-7.27, -3.18, 34.09], [-9.75, 3.59, 34.12], [-4.3, 0.22, 34.04], [-9.51, 5.06, 32.23], [-8.55, 0.16, 32.17], [-4.67, -1.1, 32.12], [-6.9, -1.8, 31.98], [-4.51, 0.12, 30.15], [-11.15, -2.03, 29.97], [-7.15, -3.14, 30.01], [-8.19, 1.46, 30.08], [-13.64, -2.47, 46.44], [-2.13, 0.48, 45.8], [-15.18, -0.84, 45.72], [-6.85, 6.7, 46.3], [-5.75, 3.65, 44.24], [-3.32, 4.27, 44.28], [-7.19, 5.63, 44.21], [-9.43, 4.94, 44.05], [-6.95, 7.02, 42.26], [-5.9, 2.2, 42.13], [-2.1, 0.89, 42.12], [-13.44, -2.54, 42.1], [-1.87, 2.3, 40.23], [-7.14, 5.61, 40.15], [-13.81, -3.83, 40.13], [-5.55, 3.58, 40.06], [-13.59, -2.43, 38.22], [-2.05, 0.88, 38.14], [-5.92, 2.24, 38.12], [-6.77, 6.96, 38.04], [-5.7, 3.65, 36.21], [-13.77, -3.86, 36.13], [-7.14, 5.62, 36.11], [-9.38, 4.93, 36.03], [-6.92, 7.01, 34.19], [-5.9, 2.25, 34.08], [-2.04, 0.88, 34.1], [-13.41, -2.52, 34.03], [-1.8, 2.3, 32.19], [-7.07, 5.64, 32.05], [-13.76, -3.9, 32.14], [-5.52, 3.57, 31.92], [-13.63, -2.69, 30.11], [-9.79, 3.35, 30.44], [-5.93, 2.03, 30.1], [-6.74, 7.01, 29.92], [-12.24, 2.94, 46.44], [-11.23, -2.22, 45.8], [-7.47, -3.54, 45.72], [-9.65, -4.11, 46.3], [-14.86, 0.95, 44.24], [-12.43, 1.56, 44.28], [-9.99, -5.19, 44.21], [-12.23, -5.87, 44.05], [-9.76, -3.79, 42.26], [-15.01, -0.5, 42.13], [-11.2, -1.82, 42.12], [-12.04, 2.86, 42.1], [-10.98, -0.4, 40.23], [-9.94, -5.2, 40.15], [-12.41, 1.57, 40.13], [-14.66, 0.88, 40.06], [-12.19, 2.97, 38.22], [-11.15, -1.83, 38.14], [-15.03, -0.46, 38.12], [-9.57, -3.85, 38.04], [-14.81, 0.94, 36.21], [-12.37, 1.55, 36.13], [-9.94, -5.19, 36.11], [-12.18, -5.89, 36.03], [-9.71, -3.78, 34.21], [-14.99, -0.51, 34.17], [-11.17, -1.82, 34.07], [-11.99, 2.89, 34.0], [-11.0, -0.48, 32.06], [-9.87, -5.2, 32.12], [-12.37, 1.51, 32.1], [-14.6, 0.85, 32.05], [-12.23, 2.94, 30.21], [-2.1, 0.91, 30.12], [-15.08, -0.86, 30.55], [-9.43, -3.84, 30.07]], "relaxed_positions_A": [[-12.61, 2.88, 7.32], [-10.51, 4.11, 7.47], [-6.31, -1.73, 7.66], [-12.62, 0.54, 7.86], [-10.51, 1.65, 8.78], [-10.5, 4.52, 9.99], [-6.31, -2.37, 10.73], [-4.21, -0.07, 10.96], [-10.51, 2.23, 11.2], [-6.3, -4.67, 11.91], [-6.3, -1.92, 13.24], [-4.2, -0.73, 14.0], [-10.51, 1.58, 14.2], [-6.3, -4.23, 14.4], [-4.2, -3.04, 15.17], [-4.2, -0.28, 16.5], [-10.51, 0.91, 17.26], [-12.61, 3.21, 17.46], [-4.2, -2.6, 17.66], [-6.3, -1.41, 18.42], [-10.51, 1.35, 19.75], [-12.61, 2.54, 20.51], [-10.51, 4.84, 20.71], [-6.3, -0.96, 20.91], [-12.61, 0.23, 21.67], [-12.61, 2.98, 23.0], [-10.55, 4.23, 23.71], [-6.31, -1.63, 24.01], [-12.57, 0.66, 24.11], [-10.45, 1.87, 24.73], [-10.53, 4.64, 26.21], [-6.43, -2.39, 27.49], [-12.59, 0.09, 27.21], [-10.38, 2.27, 27.14], [-12.53, 3.21, 27.81], [-8.41, 2.88, 7.32], [-6.31, 4.11, 7.47], [-8.41, 6.38, 7.66], [-8.41, 0.54, 7.86], [-6.31, 1.65, 8.78], [-6.3, 4.52, 9.99], [-8.41, 5.74, 10.73], [-6.31, 8.04, 10.96], [-6.31, 2.23, 11.2], [-8.4, 3.44, 11.91], [-8.4, 6.19, 13.24], [-6.3, 7.38, 14.0], [-6.3, 1.58, 14.2], [-8.4, 3.88, 14.4], [-6.3, 5.07, 15.17], [-6.3, 7.83, 16.5], [-6.3, 0.91, 17.26], [-8.4, 3.21, 17.46], [-6.3, 5.51, 17.66], [-2.1, -1.41, 18.42], [-6.3, 1.35, 19.75], [-8.4, 2.54, 20.51], [-6.3, 4.84, 20.71], [-2.1, -0.96, 20.91], [-8.4, 0.23, 21.67], [-8.4, 2.98, 23.0], [-6.31, 4.15, 23.76], [-8.41, 6.46, 23.97], [-8.32, 0.67, 24.18], [-6.21, 1.9, 24.91], [-6.25, 4.8, 26.2], [-8.48, 5.82, 27.05], [-8.34, 0.07, 27.39], [-6.01, 2.56, 27.54], [-8.29, 3.48, 27.6], [-4.21, 2.88, 7.32], [-12.61, -4.0, 7.47], [-14.72, -1.73, 7.66], [-4.21, 0.54, 7.86], [-2.11, 1.65, 8.78], [-12.61, -3.59, 9.99], [-14.71, -2.37, 10.73], [-12.61, -0.07, 10.96], [-2.1, 2.23, 11.2], [-4.2, 3.44, 11.91], [-14.71, -1.92, 13.24], [-12.61, -0.73, 14.0], [-2.1, 1.58, 14.2], [-4.2, 3.88, 14.4], [-12.61, -3.04, 15.17], [-12.61, -0.28, 16.5], [-2.1, 0.91, 17.26], [-4.2, 3.21, 17.46], [-12.61, -2.6, 17.66], [-14.71, -1.41, 18.42], [-2.1, 1.35, 19.75], [-4.2, 2.54, 20.51], [-12.61, -3.27, 20.71], [-14.71, -0.96, 20.91], [-4.2, 0.23, 21.67], [-4.2, 2.98, 23.0], [-12.59, -3.98, 23.8], [-14.71, -1.6, 23.88], [-4.17, 0.67, 24.2], [-2.08, 1.87, 25.02], [-12.63, -3.22, 26.17], [-14.71, -2.08, 26.83], [-4.21, -0.01, 27.27], [-2.02, 2.39, 27.65], [-3.87, 4.03, 28.22], [-10.51, -5.23, 7.32], [-8.41, -4.0, 7.47], [-10.51, -1.73, 7.66], [-10.51, -7.57, 7.86], [-8.41, -6.46, 8.78], [-8.4, -3.59, 9.99], [-10.51, -2.37, 10.73], [-8.41, -0.07, 10.96], [-8.41, -5.88, 11.2], [-10.51, -4.67, 11.91], [-10.51, -1.92, 13.24], [-8.4, -0.73, 14.0], [-14.71, 1.58, 14.2], [-10.51, -4.23, 14.4], [-8.4, -3.04, 15.17], [-8.4, -0.28, 16.5], [-14.71, 0.91, 17.26], [-10.51, -4.9, 17.46], [-8.4, -2.6, 17.66], [-10.51, -1.41, 18.42], [-14.71, 1.35, 19.75], [-10.51, -5.57, 20.51], [-8.4, -3.27, 20.71], [-10.51, -0.96, 20.91], [-10.51, -7.88, 21.67], [-10.51, -5.13, 23.0], [-8.41, -3.9, 23.79], [-10.48, -1.6, 23.98], [-10.53, -7.44, 24.13], [-8.4, -6.29, 24.8], [-8.4, -3.48, 26.31], [-10.56, -2.19, 27.12], [-0.01, 0.03, 27.2], [-8.38, -5.9, 27.2], [-10.31, -4.64, 28.02], [-4.53, 0.23, 46.45], [-9.83, 3.18, 45.8], [-6.07, 1.86, 45.73], [-8.24, 1.29, 46.31], [-7.15, -1.76, 44.25], [-4.72, -1.15, 44.29], [-8.58, 0.21, 44.22], [-10.82, -0.47, 44.06], [-8.35, 1.61, 42.27], [-7.3, -3.21, 42.14], [-9.79, 3.58, 42.13], [-4.33, 0.16, 42.11], [-9.57, 5.0, 40.24], [-8.53, 0.2, 40.16], [-4.7, -1.14, 40.14], [-6.95, -1.83, 40.07], [-4.48, 0.27, 38.23], [-9.75, 3.57, 38.15], [-7.32, -3.17, 38.13], [-8.16, 1.55, 38.05], [-7.1, -1.77, 36.21], [-4.66, -1.16, 36.14], [-8.53, 0.21, 36.12], [-10.78, -0.48, 36.04], [-8.34, 1.62, 34.23], [-7.27, -3.18, 34.09], [-9.75, 3.59, 34.11], [-4.3, 0.22, 34.05], [-9.52, 5.04, 32.2], [-8.56, 0.16, 32.18], [-4.67, -1.1, 32.12], [-6.91, -1.8, 31.98], [-4.51, 0.13, 30.16], [-11.17, -2.03, 29.99], [-7.15, -3.15, 30.02], [-8.2, 1.44, 30.08], [-13.64, -2.47, 46.45], [-2.12, 0.48, 45.8], [-15.17, -0.85, 45.73], [-6.84, 6.69, 46.31], [-5.75, 3.64, 44.25], [-3.32, 4.26, 44.29], [-7.18, 5.62, 44.22], [-9.42, 4.94, 44.06], [-6.95, 7.02, 42.27], [-5.9, 2.2, 42.14], [-2.09, 0.88, 42.13], [-13.44, -2.55, 42.11], [-1.87, 2.3, 40.24], [-7.13, 5.6, 40.16], [-13.81, -3.84, 40.14], [-5.55, 3.58, 40.07], [-13.59, -2.44, 38.23], [-2.04, 0.87, 38.15], [-5.92, 2.24, 38.13], [-6.76, 6.95, 38.05], [-5.7, 3.64, 36.21], [-13.76, -3.86, 36.14], [-7.13, 5.61, 36.12], [-9.38, 4.92, 36.04], [-6.93, 7.01, 34.19], [-5.9, 2.24, 34.08], [-2.04, 0.88, 34.1], [-13.41, -2.52, 34.05], [-1.8, 2.3, 32.19], [-7.08, 5.63, 32.04], [-13.76, -3.9, 32.15], [-5.52, 3.57, 31.93], [-13.65, -2.71, 30.12], [-9.79, 3.35, 30.35], [-5.94, 2.02, 30.11], [-6.76, 7.0, 29.91], [-12.24, 2.93, 46.45], [-11.23, -2.22, 45.8], [-7.47, -3.55, 45.73], [-9.64, -4.12, 46.31], [-14.85, 0.94, 44.25], [-12.42, 1.56, 44.29], [-9.98, -5.19, 44.22], [-12.22, -5.88, 44.06], [-9.75, -3.79, 42.27], [-15.0, -0.5, 42.14], [-11.19, -1.82, 42.13], [-12.04, 2.86, 42.11], [-10.97, -0.41, 40.24], [-9.93, -5.21, 40.16], [-12.41, 1.57, 40.14], [-14.65, 0.87, 40.07], [-12.19, 2.97, 38.23], [-11.15, -1.83, 38.15], [-15.02, -0.46, 38.13], [-9.56, -3.86, 38.05], [-14.8, 0.94, 36.21], [-12.36, 1.54, 36.14], [-9.93, -5.2, 36.12], [-12.18, -5.89, 36.04], [-9.71, -3.79, 34.21], [-14.99, -0.51, 34.16], [-11.16, -1.82, 34.08], [-11.99, 2.89, 34.02], [-11.01, -0.47, 32.08], [-9.86, -5.2, 32.11], [-12.37, 1.52, 32.1], [-14.6, 0.85, 32.04], [-12.24, 2.93, 30.19], [-2.1, 0.91, 30.1], [-15.08, -0.86, 30.53], [-9.43, -3.84, 30.05]], "largest_force_eV_per_A": 0.025}, "run_times": ["structure search with the learned potential PET-MAD and D3 (248 atoms): 536 s on 16 vCPUs (Intel Xeon).", "r²SCAN+rVV10 potentials and edges of a bulk crystal in our DFT code, 2 runs (4 to 5 atoms): 5 s each on 16 vCPUs (AMD EPYC).", "HSE06 band edges of a bulk crystal in our DFT code, 2 runs (4 to 5 atoms): 7 s each on 16 vCPUs (AMD EPYC).", "r²SCAN+rVV10 relaxation of a slab in our DFT code, 3 runs (108 to 248 atoms): 197 to 776 s each on 16 vCPUs (AMD EPYC, Intel Xeon).", "r²SCAN+rVV10 single point of a slab in our DFT code, 3 runs (108 to 248 atoms): 32 to 524 s each on 16 vCPUs (AMD EPYC, Intel Xeon)."]}